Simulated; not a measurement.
{"material": "Fm-3m CoSi₂(110) on P4₂/mnm MgF₂(110)", "family": "metals on semiconductors and insulators", "design": {"substrate": "MgF2", "film": "CoSi2", "fit": 1}, "method": "One abrupt interface between two stoichiometric slabs in vacuum, at 0 K, with the film strained to the substrate. Indices are on the axes of each space group's standard setting. Each crystal was relaxed beforehand in r²SCAN+rVV10 in VASP. The learned potential PET-MAD ranked its faces and endings, and with D3 chose the arrangement, and but for magnetic metals and some other magnets set the film's thinning and inner displacements and each slab's far face, which DFT holds as they are. r²SCAN+rVV10 in our DFT code (PAW, 480 eV, dipole correction) relaxed up to 6 Å on each side of the interface, and the same atoms of each slab alone, for up to three pairs of endings. The values are those of the pair with the highest work of separation less the cost of its two cuts, which is the potential's less what the bare slabs gain in DFT. Band edges are those of the unstrained bulk crystals in HSE06, plus any spin–orbit shift from r²SCAN in VASP, lined up by the atoms' potentials in each slab's middle, and followed to the interface along any field there.", "check_against_measurements": {"summary": "The barriers were compared with published measurements on 249 pairs, whatever face was measured and with a pair's two barriers related by its measured gap, and were 0.45 eV off for electrons and 0.53 for holes (root mean square), with the largest misses on wide gaps. Their differences between two substrates under one metal beat predicting none, though for electrons only narrowly without the gaps of over 5 eV, but those between two metals on one substrate didn't: they were 0.44 eV off against 0.38, though 70% of those measured at 0.2 eV or more had the right sign. The works were compared with those of 62 pairs, mostly from liquid drops on ceramics or glass and then raised by 28% (the median by which the solid metals' calculated surface energies exceed their liquids' measured surface tensions), and were 0.76 J/m² too high on average, most of all on nitrides, SiC and diamond, and their differences were worse than predicting none (1.04 against 0.54 J/m²). The dipole is unchecked. Where two metals' barriers were calculated to differ by 0.65 eV or more, the measured difference was typically a third of that, so a ranking of metals is the calculation's, and may not hold in real contacts. The 25 electron barriers that were calculated at 0.6 eV or less, with 1.5 eV or more for holes, were 0.5 eV too low on average. About a fifth of the library was added after this comparison: most of its magnets, ordered alloys and semimetals, every crystal of over 24 atoms, and those with Pr, Nd or a noble gas. Eleven electron barriers with those metals, seven of them Cr's, were then 0.77 eV off, or 0.43 without Cr on BN, which was 2.2 eV too low. Three more were stopped unfinished.", "properties": {"electron barrier": {"bar": "missed, with an error in a change of substrate of 0.63 eV, against a bar of 0.40 and 1.31 for predicting no change", "least_change_taken_as_resolved": "0.65 eV"}, "hole barrier": {"bar": "missed, with an error in a change of substrate of 0.80 eV, against a bar of 0.40 and 1.71 for predicting no change", "least_change_taken_as_resolved": "0.8 eV"}}, "failed": {"a barrier's change between two metals on one substrate": "an error of 0.44 eV, against a bar of 0.40 and 0.38 for predicting no change", "work of separation": "an error in a change of 1.04 J/m², against a bar of 0.45 and 0.54 for predicting no change"}}, "known_limit": "Against measurements of liquid metals on crystals with a gap, this method's works of separation did worse than predicting no change. They are those of ideal, clean faces, and can be many times the measured ones, above all on diamond, SiC and nitrides.", "warnings": ["Nothing tests how far the two crystals would react in time, or whether this interface could be grown. Other faces, endings or oxygen contents can give very different values."], "substrate": {"formula": "MgF2", "space_group": "P4_2/mnm", "lattice_lengths_A": [4.586, 4.586, 3.027], "face": "(110)", "cells_in_the_ending": 1, "outer_planes_before_relaxing": "F, Mg₂F₂ at 1.3 Å, F at 2.6 Å", "on_the_relaxed_bare_face": "each element's outermost atom lies at a depth of 0.0 Å for F and 1.1 Å for Mg", "hse06_gap_eV": 9.63, "r2scan_rvv10_gap_without_spin_orbit_coupling_eV": 8.14, "spin_orbit_coupling_included": false, "bare_ionisation_energy_eV": 11.37, "bare_electron_affinity_eV": 1.74}, "film": {"formula": "CoSi2", "space_group": "Fm-3m", "lattice_lengths_A": [5.308, 5.308, 5.308], "face": "(110)", "cells_in_the_ending": 1, "outer_planes_before_relaxing": "CoSi₂, CoSi₂ at 1.9 Å", "on_the_relaxed_bare_face": "each element's outermost atom lies at a depth of 0.0 Å for Co and 0.1 Å for Si", "note": "The lattice lengths are the unstrained crystal's, and the bare levels the strained film's.", "bare_work_function_eV": 5.05}, "fit": "3 cells of CoSi₂(110) on 3 of MgF₂(110), with [1-1-2] along [1-10], in 58.9 Å² and 171 atoms; the film is strained by −0.2% and −1.2% in the plane and +0.6% along its normal", "values": {"electron_barrier_eV": 3.09, "hole_barrier_eV": 6.54, "work_of_separation_J_per_m2": 0.47, "shortest_distance_across_A": 2.17, "interface_dipole_eV": 0.21}, "standard_errors": {}, "definitions": {"electron_barrier_eV": "The substrate's conduction edge less the Fermi level.", "hole_barrier_eV": "The Fermi level less the substrate's valence edge.", "work_of_separation_J_per_m2": "The energy to part the interface into two relaxed slabs, with the film still strained.", "shortest_distance_across_A": "The shortest distance between an atom of the substrate and one of the film.", "interface_dipole_eV": "How far joining raises the film's levels against the substrate's, from where a common vacuum level puts them."}, "search": ["the learned potential PET-MAD, with D3's dispersion, relaxed 32 placings, and has a work of separation of 0.62 J/m² for this one", "MgF₂ ends, before relaxing and in one cell of its face, in F, Mg₂F₂ at 1.3 Å, F at 2.6 Å", "CoSi₂ ends, before relaxing and in one cell of its face, in CoSi₂, CoSi₂ at 1.9 Å"], "other_endings": [], "bonding": "shortest distance across 2.17 Å (Co–F, the film's atom first); contacts within 1.17 times their covalent radii and 0.7 Å of both atoms' shortest: none", "structure": {"cell_A": [[0.0, 6.486, 0.0], [-9.08, 0.0, 0.0], [0.0, 0.0, 46.08]], "symbols": "F Mg Mg F F F F Mg Mg F F F F Mg Mg F F F F Mg Mg F F F F Mg Mg F F F F Mg Mg F F F F Mg Mg F F F F Mg Mg F F F F Mg Mg F F F F Mg Mg F F F F Mg Mg F F F F Mg Mg F F F F Mg Mg F F F F Mg Mg F F F F Mg Mg F F F F Mg Mg F F F F Mg Mg F F F F Mg Mg F F F Co Si Si Co Si Si Co Si Si Co Si Si Co Si Si Co Si Si Co Si Si Co Si Si Co Si Si Co Si Si Co Si Si Co Si Si Co Si Si Co Si Si Co Si Si Co Si Si Co Si Si Co Si Si Co Si Si Co Si Si Co Si Si", "substrate_atoms": 108, "positions_from_the_learned_potential_A": [[-6.06, 0.01, 6.97], [-6.05, 3.24, 8.38], [-4.54, 0.0, 8.12], [-4.54, 2.02, 8.17], [-4.54, 4.47, 8.16], [-6.06, 6.48, 9.53], [-6.05, 3.25, 10.28], [-6.05, 0.0, 11.5], [-4.54, 3.24, 11.58], [-4.54, 5.2, 11.54], [-4.54, 1.29, 11.53], [-6.05, 3.24, 12.83], [-6.05, 0.0, 13.52], [-6.05, 3.24, 14.8], [-4.54, 0.0, 14.8], [-4.54, 1.96, 14.8], [-4.54, 4.52, 14.8], [-6.05, 0.0, 16.07], [-6.05, 3.24, 16.76], [-6.05, 0.0, 18.04], [-4.54, 3.24, 18.04], [-4.54, 5.21, 18.04], [-4.54, 1.28, 18.04], [-6.05, 3.24, 19.32], [-6.05, 0.0, 20.0], [-6.05, 3.24, 21.27], [-4.54, 6.48, 21.27], [-4.54, 1.96, 21.31], [-4.54, 4.53, 21.31], [-6.05, 6.48, 22.58], [-6.05, 3.24, 23.25], [-6.05, 0.0, 24.53], [-4.55, 3.25, 24.54], [-4.56, 5.23, 24.57], [-4.53, 1.27, 24.62], [-6.05, 3.24, 25.79], [-3.03, 0.01, 6.97], [-3.02, 3.24, 8.38], [-1.52, 0.0, 8.12], [-1.51, 2.02, 8.17], [-1.51, 4.47, 8.16], [-3.03, 6.48, 9.53], [-3.03, 3.25, 10.28], [-3.03, 0.0, 11.5], [-1.51, 3.24, 11.58], [-1.51, 5.2, 11.54], [-1.51, 1.29, 11.53], [-3.03, 3.24, 12.83], [-3.03, 0.0, 13.52], [-3.03, 3.24, 14.8], [-1.51, 0.0, 14.8], [-1.51, 1.96, 14.8], [-1.51, 4.52, 14.8], [-3.03, 0.0, 16.07], [-3.03, 3.24, 16.76], [-3.03, 0.0, 18.04], [-1.51, 3.24, 18.04], [-1.51, 5.21, 18.04], [-1.51, 1.28, 18.04], [-3.03, 3.24, 19.32], [-3.03, 0.0, 20.0], [-3.03, 3.24, 21.28], [-1.51, 6.49, 21.27], [-1.51, 1.96, 21.31], [-1.52, 4.53, 21.31], [-3.02, 6.48, 22.58], [-3.03, 3.23, 23.26], [-3.03, 6.47, 24.53], [-1.52, 3.24, 24.55], [-1.48, 5.23, 24.63], [-1.55, 1.25, 24.63], [-3.04, 3.45, 25.76], [-0.0, 0.01, 6.97], [-9.08, 3.24, 8.38], [-7.57, 0.0, 8.12], [-7.56, 2.02, 8.17], [-7.56, 4.47, 8.16], [-0.0, 6.48, 9.53], [-0.0, 3.25, 10.28], [-9.08, 0.0, 11.5], [-7.57, 3.24, 11.58], [-7.57, 5.2, 11.54], [-7.57, 1.29, 11.53], [0.0, 3.24, 12.83], [0.0, 0.0, 13.52], [0.0, 3.24, 14.8], [-7.57, 0.0, 14.8], [-7.57, 1.96, 14.8], [-7.57, 4.52, 14.8], [0.0, 0.0, 16.07], [0.0, 3.24, 16.76], [0.0, 0.0, 18.04], [-7.57, 3.24, 18.04], [-7.57, 5.21, 18.04], [-7.57, 1.28, 18.04], [0.0, 3.24, 19.32], [0.0, 0.0, 20.0], [-0.0, 3.25, 21.28], [-7.57, 0.0, 21.27], [-7.57, 1.96, 21.31], [-7.57, 4.53, 21.3], [-0.0, 0.0, 22.58], [-0.0, 3.26, 23.26], [-9.07, 0.02, 24.53], [-7.56, 3.24, 24.54], [-7.58, 5.22, 24.63], [-7.55, 1.25, 24.57], [-9.06, 3.03, 25.76], [-3.04, 4.33, 39.11], [-3.79, 6.48, 39.04], [-2.28, 2.18, 39.04], [-3.04, 1.08, 37.19], [-0.75, 1.1, 37.25], [-2.29, 5.4, 37.25], [-3.03, 4.33, 35.36], [-3.78, 0.0, 35.32], [-2.29, 2.16, 35.32], [-3.03, 1.08, 33.46], [-0.75, 1.09, 33.46], [-2.29, 5.4, 33.46], [-3.05, 4.3, 31.56], [-3.78, 6.47, 31.62], [-2.27, 2.16, 31.6], [-3.01, 1.05, 29.77], [-0.7, 1.13, 29.65], [-2.34, 5.36, 29.65], [-3.02, 4.26, 27.74], [-3.75, 0.05, 27.79], [-2.29, 2.07, 27.94], [-6.06, 0.0, 39.11], [-6.82, 2.15, 39.04], [-5.31, 4.34, 39.04], [-6.06, 3.24, 37.19], [-3.77, 3.26, 37.25], [-5.32, 1.07, 37.25], [-6.06, 0.0, 35.36], [-6.8, 2.16, 35.32], [-5.31, 4.32, 35.32], [-6.06, 3.24, 33.46], [-3.78, 3.25, 33.46], [-5.31, 1.08, 33.46], [-6.06, 0.0, 31.58], [-6.79, 2.17, 31.59], [-5.32, 4.32, 31.59], [-6.06, 3.25, 29.66], [-3.76, 3.22, 29.68], [-5.28, 1.05, 29.7], [-6.06, 0.0, 27.85], [-6.86, 2.06, 27.96], [-5.26, 4.44, 27.96], [-0.01, 2.17, 39.11], [-0.77, 4.32, 39.04], [-8.33, 0.02, 39.04], [-0.01, 5.41, 37.19], [-6.8, 5.42, 37.25], [-8.35, 3.23, 37.25], [-0.01, 2.16, 35.36], [-0.75, 4.33, 35.32], [-8.34, 6.49, 35.32], [-0.0, 5.41, 33.46], [-6.8, 5.41, 33.46], [-8.34, 3.24, 33.46], [-9.07, 2.18, 31.56], [-0.76, 4.33, 31.6], [-8.33, 0.02, 31.62], [-0.03, 5.44, 29.77], [-6.84, 5.44, 29.7], [-8.36, 3.27, 29.67], [-0.03, 2.23, 27.75], [-0.75, 4.43, 27.93], [-8.37, 6.44, 27.78]], "relaxed_positions_A": [[-6.06, 0.01, 6.97], [-6.05, 3.24, 8.38], [-4.54, 0.0, 8.12], [-4.54, 2.02, 8.17], [-4.54, 4.47, 8.16], [-6.06, 6.48, 9.53], [-6.05, 3.25, 10.28], [-6.05, 0.0, 11.5], [-4.54, 3.24, 11.58], [-4.54, 5.2, 11.54], [-4.54, 1.29, 11.53], [-6.05, 3.24, 12.83], [-6.05, 0.0, 13.52], [-6.05, 3.24, 14.8], [-4.54, 0.0, 14.8], [-4.54, 1.96, 14.8], [-4.54, 4.52, 14.8], [-6.05, 0.0, 16.07], [-6.05, 3.24, 16.76], [-6.05, 0.0, 18.04], [-4.54, 3.24, 18.04], [-4.54, 5.21, 18.04], [-4.54, 1.28, 18.04], [-6.05, 3.24, 19.32], [-6.05, 0.0, 20.0], [-6.05, 3.24, 21.28], [-4.54, 6.48, 21.29], [-4.54, 1.96, 21.29], [-4.54, 4.52, 21.28], [-6.05, 6.49, 22.58], [-6.05, 3.24, 23.24], [-6.05, 0.0, 24.54], [-4.55, 3.25, 24.57], [-4.57, 5.24, 24.54], [-4.53, 1.26, 24.6], [-6.05, 3.24, 25.79], [-3.03, 0.01, 6.97], [-3.02, 3.24, 8.38], [-1.52, 0.0, 8.12], [-1.51, 2.02, 8.17], [-1.51, 4.47, 8.16], [-3.03, 6.48, 9.53], [-3.03, 3.25, 10.28], [-3.03, 0.0, 11.5], [-1.51, 3.24, 11.58], [-1.51, 5.2, 11.54], [-1.51, 1.29, 11.53], [-3.03, 3.24, 12.83], [-3.03, 0.0, 13.52], [-3.03, 3.24, 14.8], [-1.51, 0.0, 14.8], [-1.51, 1.96, 14.8], [-1.51, 4.52, 14.8], [-3.03, 0.0, 16.07], [-3.03, 3.24, 16.76], [-3.03, 0.0, 18.04], [-1.51, 3.24, 18.04], [-1.51, 5.21, 18.04], [-1.51, 1.28, 18.04], [-3.03, 3.24, 19.32], [-3.03, 0.0, 20.0], [-3.03, 3.24, 21.29], [-1.51, 6.49, 21.29], [-1.51, 1.96, 21.29], [-1.51, 4.53, 21.29], [-3.03, 6.47, 22.59], [-3.03, 3.23, 23.25], [-3.03, 6.45, 24.56], [-1.51, 3.24, 24.56], [-1.47, 5.24, 24.59], [-1.56, 1.25, 24.59], [-3.04, 3.51, 25.75], [-0.0, 0.01, 6.97], [-9.08, 3.24, 8.38], [-7.57, 0.0, 8.12], [-7.56, 2.02, 8.17], [-7.56, 4.47, 8.16], [-0.0, 6.48, 9.53], [-0.0, 3.25, 10.28], [-9.08, 0.0, 11.5], [-7.57, 3.24, 11.58], [-7.57, 5.2, 11.54], [-7.57, 1.29, 11.53], [0.0, 3.24, 12.83], [0.0, 0.0, 13.52], [0.0, 3.24, 14.8], [-7.57, 0.0, 14.8], [-7.57, 1.96, 14.8], [-7.57, 4.52, 14.8], [0.0, 0.0, 16.07], [0.0, 3.24, 16.76], [0.0, 0.0, 18.04], [-7.57, 3.24, 18.04], [-7.57, 5.21, 18.04], [-7.57, 1.28, 18.04], [0.0, 3.24, 19.32], [0.0, 0.0, 20.0], [0.0, 3.25, 21.29], [-7.57, 0.0, 21.29], [-7.57, 1.96, 21.28], [-7.57, 4.53, 21.29], [-0.0, 0.01, 22.59], [0.0, 3.26, 23.25], [-9.08, 0.04, 24.56], [-7.55, 3.24, 24.57], [-7.58, 5.22, 24.6], [-7.54, 1.25, 24.54], [-9.07, 2.97, 25.75], [-3.04, 4.33, 39.21], [-3.79, 6.48, 39.14], [-2.28, 2.18, 39.15], [-3.04, 1.08, 37.3], [-0.75, 1.1, 37.35], [-2.29, 5.4, 37.35], [-3.03, 4.33, 35.47], [-3.78, 0.0, 35.43], [-2.29, 2.16, 35.43], [-3.03, 1.08, 33.57], [-0.75, 1.09, 33.57], [-2.29, 5.4, 33.57], [-3.04, 4.3, 31.66], [-3.78, 6.46, 31.7], [-2.28, 2.14, 31.68], [-3.02, 1.03, 29.86], [-0.71, 1.13, 29.73], [-2.32, 5.36, 29.73], [-2.98, 4.24, 27.79], [-3.76, 0.02, 27.85], [-2.32, 2.01, 27.98], [-6.06, 0.01, 39.21], [-6.82, 2.16, 39.14], [-5.31, 4.34, 39.15], [-6.06, 3.25, 37.3], [-3.77, 3.26, 37.35], [-5.32, 1.07, 37.35], [-6.06, 0.0, 35.47], [-6.8, 2.17, 35.43], [-5.31, 4.33, 35.43], [-6.06, 3.25, 33.57], [-3.78, 3.25, 33.57], [-5.31, 1.08, 33.57], [-6.06, 0.0, 31.68], [-6.79, 2.18, 31.66], [-5.32, 4.31, 31.66], [-6.06, 3.24, 29.74], [-3.74, 3.22, 29.74], [-5.28, 1.06, 29.79], [-6.06, 0.0, 27.94], [-6.88, 2.06, 28.06], [-5.23, 4.43, 28.06], [-0.01, 2.17, 39.21], [-0.77, 4.32, 39.14], [-8.33, 0.02, 39.15], [-0.01, 5.41, 37.3], [-6.8, 5.42, 37.35], [-8.35, 3.24, 37.35], [-0.01, 2.17, 35.47], [-0.75, 4.33, 35.43], [-8.34, 6.49, 35.43], [-0.0, 5.41, 33.57], [-6.8, 5.41, 33.57], [-8.34, 3.24, 33.57], [-9.07, 2.19, 31.66], [-0.76, 4.35, 31.68], [-8.34, 0.03, 31.7], [-0.02, 5.46, 29.86], [-6.84, 5.43, 29.79], [-8.38, 3.27, 29.74], [-0.06, 2.25, 27.79], [-0.71, 4.48, 27.98], [-8.36, 6.47, 27.85]], "largest_force_eV_per_A": 0.041}, "run_times": ["structure search with the learned potential PET-MAD and D3 (171 atoms): 320 s on 16 vCPUs (AMD EPYC).", "r²SCAN+rVV10 potentials and edges of a bulk crystal in our DFT code (6 atoms): 3 s on 16 vCPUs (AMD EPYC).", "HSE06 band edges of a bulk crystal in our DFT code (6 atoms): 5 s on 16 vCPUs (Intel Xeon).", "r²SCAN+rVV10 relaxation of a slab in our DFT code, 3 runs (63 to 171 atoms): 81 to 511 s each on 16 vCPUs (AMD EPYC).", "r²SCAN+rVV10 single point of a slab in our DFT code, 3 runs (63 to 171 atoms): 75 to 403 s each on 16 vCPUs (AMD EPYC)."]}